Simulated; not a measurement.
{"formula": "Ba5Pd2Au", "space_group": "I4/mcm", "property": "Bader charges", "method": {"name": "r²SCAN, with Bader's analysis of the density", "program": "our DFT code", "known_error": "In our tests on over 100 crystals, our DFT code's and VASP's mean charges of an element differed by 0.01 e in the median, and by about 0.3 e at most, in perchlorates, where our DFT code's match a calculation with all the electrons."}, "notes": ["A Bader charge is not an oxidation state: in a salt it's usually smaller, and in an alloy it also counts how the atoms share the space.", "Our own script averages the atoms' charges, and gives any maximum of the density on a bond between two like atoms of a non-metal or metalloid to those atoms.", "Electrons between the atoms, as in an electride, count as an atom's unless the density has a maximum there.", "The values leave out spin–orbit coupling."], "values": {"mean_charges_e": {"Ba": 0.96, "Pd": -1.48, "Au": -1.84}, "mean_basin_volumes_Å3": {"Ba": 33.9, "Pd": 35.0, "Au": 50.0}}, "structure": {"cell": {"a": 8.49, "c": 16.064}, "sites": [["Ba", "4c", 0, 0, 0], ["Ba", "16l", 0.1737, 0.6737, 0.1378], ["Pd", "8h", 0.3816, 0.8816, 0], ["Au", "4a", 0, 0, 0.25]], "relaxed_in": "r²SCAN", "starting_structure": "a guess, made by putting other elements into another crystal's structure, and relaxing or resizing it with learned potentials"}, "ground_state": {"method": "r²SCAN", "program": "our DFT code", "energy_above_hull_meV_per_atom": 26, "magnetic_order": "none"}, "run_times": {"this_property": ["Our DFT code, r²SCAN single point with Bader charges (16 atoms, 147 k-points): 62 s on 4 vCPUs (Intel Xeon)."]}}